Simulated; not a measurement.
{"title": "Diffusion of Os through Ta₅N₆, as an interstitial", "series": ["Guests in Ta₅N₆, between the sites", "Os in conducting nitrides, between the sites"], "method": "Plane-wave PAW DFT in our DFT code, in a neutral periodic cell of the ideal crystal, of fixed size, at 0 K, with no zero-point energy or spin–orbit coupling. The learned potential PET-MAD-S 1.6 proposed starting structures, and gives none of the values. r²SCAN relaxed them with quicker settings: a 2×2×1 k-mesh, a smearing of 0.2 eV, coarser grids, larger cores for a host's late metals, and plane waves that fade out around 390 eV. r²SCAN's energies are single points at those structures, on a 7×7×3 mesh (interpolated from a coarser one) with that cutoff at 570 eV and a search for lower electronic and magnetic states, and are extrapolated from a smearing of 0.1 eV to none. PBEsol, RPBE and optB86b-vdW gave single points on the coarse mesh, with spin only where r²SCAN has moments and with those structures stretched to each one's own lattice, and take r²SCAN's correction for the mesh. Tantalum has 13 valence electrons.", "search": "The potential found 48 forms and tried 188 paths between them. r²SCAN then made 33 relaxations, screened the saddles that could matter by single points, and made 29 climbing-image elastic bands, from bent starts. No saddle's vibrations were calculated. The search lets the guest push out a host atom that stays near, but adds no other defect to the ideal crystal. This is diffusion through the perfect lattice, while in a real film grain boundaries are often much faster.", "definitions": "The migration barrier is the highest saddle of the lowest path found on which the guest can travel without end, over the defect's lowest form. The highest saddle over the guest's own element is the solution energy plus the barrier. The guest comes from hexagonal close-packed Os. A relaxation volume is by how much the defect would swell the crystal at a fixed shape (which the bulk modulus also assumes), and directions are on the conventional cell's three axes.", "known_errors": "Interstitials' barriers in compounds haven't been checked against measurements. In tests, a final mesh 1.6 times as dense moved 9 barriers by 0.01 eV on average (0.4% of their size, and 0.03 eV at most), and 21 vacancies' formation energies by 0.03 eV on average (1.4% of their size, and 0.13 eV at most). Cells of twice the size moved 14 barriers by 0.09 eV on average (3.0% of their size, and 0.39 eV at most), and 12 vacancies' formation energies by 0.07 eV on average (2.3% of their size, and 0.29 eV at most). VASP in our DFT code's place moved 7 barriers by 0.01 eV on average (0.3% of their size, and 0.02 eV at most), and 4 vacancies' formation energies by 0.01 eV on average (0.3% of their size, and 0.02 eV at most). The search can miss a lower path or form. Of 53 routes that a test searched again, twice as hard and with other potentials, 4 ended with a saddle or a resting form over 0.1 eV lower, and 2 with one that much higher, by up to 23% of the barrier. ", "host": {"name": "Ta₅N₆", "structure": "Nb₅N₆ type, with ordered metal vacancies", "space_group": "P6_3/mcm (193)", "r²SCAN lattice constants, Å": [5.186, 5.186, 10.42], "r²SCAN bulk modulus, GPa": 306, "supercell": "176 sites, at least 10.37 Å from their images", "formation energy, eV per atom": {"r²SCAN": -1.3, "PBEsol": -1.31, "RPBE": -0.93, "optB86b-vdW": -1.3}, "r²SCAN mean Bader charges, e": {"Ta": 2.05, "N": -1.71}}, "values": {"migration barrier, eV": {"r²SCAN": 3.12, "PBEsol": 3.37, "RPBE": 2.66, "optB86b-vdW": 3.15}, "solution energy, eV": {"r²SCAN": 5.55, "PBEsol": 5.36, "RPBE": 5.72, "optB86b-vdW": 5.32}, "highest saddle over the guest's own element, eV": {"r²SCAN": 8.67, "PBEsol": 8.74, "RPBE": 8.37, "optB86b-vdW": 8.47}, "directions": "That barrier is for travel within the (0 0 1) plane or any equivalent.", "migration barrier in all three dimensions (an upper bound), eV": {"r²SCAN": 4.43, "PBEsol": 5.05, "RPBE": 3.98, "optB86b-vdW": 4.67}, "agreement": "r²SCAN, PBEsol, RPBE and optB86b-vdW put the migration barrier from 2.66 to 3.37 eV, a spread of 23% of r²SCAN's value."}, "rates": {"about": "Each is log₁₀ of a rate in s⁻¹, as ν exp(−E/kT) with that functional's energy. ν is 3.7 THz, the frequency in a sine-shaped well of the limiting hop's r²SCAN height, length and mass. That leaves out the entropy and the number of equivalent hops, which can add two or more decades, and an error of 0.1 eV is 0.75 decades at 400 °C.", "one interstitial's passages over the highest saddle": {"100 °C": {"r²SCAN": -29.6, "PBEsol": -33.0, "RPBE": -23.3, "optB86b-vdW": -29.9}, "400 °C": {"r²SCAN": -10.8, "PBEsol": -12.7, "RPBE": -7.3, "optB86b-vdW": -11.0}, "800 °C": {"r²SCAN": -2.1, "PBEsol": -3.3, "RPBE": 0.1, "optB86b-vdW": -2.2}}}, "the lowest form, in r²SCAN": {"form": "The guest lies off the sites, 2.03 Å from the nearest.", "guest's nearest atoms' distances, Å": {"N": [2.11, 2.11, 2.16, 2.16, 2.19, 2.2], "Ta": [2.74]}, "guest's Bader charge, e": 0.97, "guest's Bader volume, Å³": 12.5, "guest's moment, μB": 0.0, "relaxation volume, Å³": 7.4, "atoms around the guest (x y z from it, Å)": "N -0.87 1.27 -1.44; N 0.87 1.33 1.39; N 1.72 -0.26 -1.28; N -1.73 -0.23 1.28; N 0.83 -1.63 1.21; N -0.84 -1.64 -1.19; Ta -0.11 2.73 0.00; Ta -2.51 1.32 0.02; Ta 2.56 1.28 -0.03; Ta 0.84 1.23 -2.72; Ta -0.86 1.26 2.73; Ta 1.69 -0.21 2.69; Ta -1.71 -0.24 -2.70; Ta -0.86 -1.68 2.66; Ta 0.84 -1.71 -2.65; Ta 2.74 -1.82 0.03; Ta -2.77 -1.80 -0.02; Ta -0.02 -3.34 0.01; N 1.67 2.68 -1.31"}, "the highest saddle, in r²SCAN": {"on a hop in which": "an atom of Ta moves 1.81 Å and the guest moves 1.06 Å", "guest's nearest atoms' distances, Å": {"N": [1.93, 1.95, 2.19]}, "guest's Bader charge, e": 0.33, "guest's Bader volume, Å³": 15.2, "guest's moment, μB": 0.0, "relaxation volume, Å³": 17.4, "atoms around the guest (x y z from it, Å)": "N -0.69 0.80 -1.61; N 1.15 0.83 1.34; N -1.56 -0.74 1.35; Ta -2.52 0.74 -0.10; Ta 1.57 -2.13 -0.26; Ta 2.59 0.65 -0.15; N 2.07 -0.76 -1.68; N -0.43 -2.30 -1.51; Ta -0.67 0.84 2.58; N 0.91 -2.26 1.50; Ta -1.98 -2.05 -0.19; N -1.63 2.31 1.20; Ta 1.10 0.80 -2.81; Ta -1.48 -0.76 -2.87; Ta 1.94 -0.72 2.60; N 2.08 2.27 -1.43"}, "path": {"about": "Energies here are r²SCAN's with the quicker settings, over form A, which is the lowest with the final ones. These hops can be repeated without end in this periodic cell, if perhaps not in an endless crystal, and each round advances the guest by 4.49 Å along [1 2 0] on average.", "forms": {"A": {"energy, eV": 0.0, "form": "The guest lies off the sites, 2.03 Å from the nearest."}, "B": {"energy, eV": 0.1, "form": "The guest is on a site of Ta, 0.08 Å from its centre. An atom of Ta (3.3 Å from the guest) lies off the sites, 2.15 Å from an atom of N."}, "C": {"energy, eV": 2.42, "form": "The guest lies off the sites, 1.05 Å from the nearest. Empty or shared sites: Ta (1.0 Å from the guest), Ta (4.0 Å from the guest). An atom of Ta (2.4 Å from the guest) lies off the sites, 1.89 Å from an atom of N. An atom of Ta (3.1 Å from the guest) lies off the sites, 2.11 Å from an atom of N."}, "D": {"energy, eV": 0.97, "form": "The guest is on a site of Ta, 0.16 Å from its centre. Empty or shared site: Ta (3.0 Å from the guest). An atom of Ta (2.7 Å from the guest) lies off the sites, 2.04 Å from an atom of N. An atom of Ta (3.2 Å from the guest) lies off the sites, 2.19 Å from an atom of N."}, "E": {"energy, eV": 1.42, "form": "The guest lies off the sites, 1.54 Å from the nearest. Empty or shared site: Ta (5.4 Å from the guest). An atom of Ta (4.4 Å from the guest) lies off the sites, 2.11 Å from an atom of N."}, "F": {"energy, eV": 1.14, "form": "The guest lies off the sites, 2.04 Å from the nearest. Empty or shared site: Ta (5.8 Å from the guest). An atom of Ta (5.2 Å from the guest) lies off the sites, 2.1 Å from an atom of N."}}, "hops": [{"from": "B", "to": "C", "in which": "an atom of Ta moves 1.75 Å and the guest moves 1.02 Å", "top, eV": 2.66}, {"from": "C", "to": "D", "in which": "an atom of Ta moves 1.81 Å and the guest moves 1.06 Å", "top, eV": 3.21}, {"from": "D", "to": "C", "in which": "an atom of Ta moves 1.81 Å and the guest moves 1.06 Å", "top, eV": 3.21}, {"from": "C", "to": "E", "in which": "the guest moves 1.41 Å and an atom of Ta moves 1.18 Å", "top, eV": 2.43}, {"from": "E", "to": "F", "in which": "the guest moves 0.93 Å", "top, eV": 1.56}, {"from": "F", "to": "E", "in which": "the guest moves 0.93 Å", "top, eV": 1.56}, {"from": "E", "to": "C", "in which": "the guest moves 1.41 Å and an atom of Ta moves 1.18 Å", "top, eV": 2.43}, {"from": "C", "to": "B", "in which": "an atom of Ta moves 1.75 Å and the guest moves 1.02 Å", "top, eV": 2.66}]}, "notes_on_the_results": {"doubts": ["In r²SCAN this ideal crystal would gain by forming vacancies at any chemical potentials, so a real one probably differs from it, and nothing is given for an equilibrium."]}, "run_times": ["r²SCAN relaxation of the perfect supercell, in our DFT code (176 atoms): 78 s on 16 vCPUs (AMD EPYC).", "r²SCAN single points at the full cutoff, on the fine mesh with a search for lower electronic states, and on the coarse mesh, in our DFT code, 4 runs (176 to 177 atoms): 43 to 48 s each on one H100.", "single points in PBEsol, RPBE, optB86b-vdW, in our DFT code, 2 runs (176 to 177 atoms): 16 to 28 s each on one H100.", "relaxations of a reference crystal or molecule in each functional, in our DFT code, 8 runs (1 to 22 atoms): 7 to 62 s each on 8 vCPUs (AMD EPYC).", "a search for forms and paths with the learned potential PET-MAD-S 1.6, which only proposes structures (177 atoms): 4,840 s on 8 vCPUs (Intel Xeon).", "a stretch of the search for the lowest path, which is many r²SCAN relaxations and elastic bands, in our DFT code (177 atoms): 2,181 s on one H100."]}